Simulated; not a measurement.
{"material": "Pnma BaBr₂(100) on P-4m2 InGaAs₂(112) [zincblende (110)]", "family": "junctions of semiconductors and insulators", "design": {"substrate": "InGaAs2", "film": "BaBr2", "fit": 1}, "method": "One abrupt interface between two stoichiometric slabs in vacuum, at 0 K, with the film strained to the substrate. Indices are on the axes of each space group's standard setting. Each crystal was relaxed beforehand in r²SCAN+rVV10 in VASP. The learned potential PET-MAD ranked its faces and endings, and with D3 chose the arrangement, and but for magnetic metals and some other magnets set the film's thinning and inner displacements and each slab's far face, which DFT holds as they are. r²SCAN+rVV10 in our DFT code (PAW, 480 eV, dipole correction) relaxed up to 6 Å on each side of the interface, and the same atoms of each slab alone, for up to three pairs of endings. The values are those of the pair with the highest work of separation less the cost of its two cuts, which is the potential's less what the bare slabs gain in DFT. Band edges are those of the unstrained bulk crystals in HSE06, plus any spin–orbit shift from r²SCAN in VASP, lined up by the atoms' potentials in each slab's middle, and followed to the interface along any field there.", "check_against_measurements": {"summary": "The valence offsets were compared with published measurements on 103 pairs, whatever face was measured, and the conduction offsets on 40, many of them derived from measured gaps. They were 0.91 and 0.93 eV off (root mean square). Half of the valence offsets were within 0.38 eV, but 19 missed by over 1 eV, and the worst by 3.9 eV. Sorted afterwards, those with a face that is said to be made neutral by a partly filled plane, or with a warning of a field, did no better than predicting no change, and those with a gap of over 6 eV were about 1.2 eV off. The work and the dipole are unchecked. About a fifth of the library was added after this comparison: most of its magnets, ordered alloys and semimetals, every crystal of over 24 atoms, and those with Pr, Nd or a noble gas.", "properties": {"valence offset": {"bar": "missed, with a mean error in a change of 0.92 eV, against a bar of 0.35 and 1.76 for predicting no change", "least_change_taken_as_resolved": "0.95 eV"}, "conduction offset": {"bar": "missed, with a mean error in a change of 0.70 eV, against a bar of 0.35 and 1.42 for predicting no change", "least_change_taken_as_resolved": "0.95 eV"}}}, "warnings": ["InGaAs₂ is a small ordered cell, which stands for a crystal whose mixed atoms are usually disordered. Its gap and band edges may differ from a random one's by a few tenths of an eV.", "Nothing tests how far the two crystals would react in time, or whether this interface could be grown. Other faces, endings or oxygen contents can give very different values."], "caution": "Some of these results are doubtful; see the notes after them.", "substrate": {"formula": "InGaAs2", "space_group": "P-4m2", "lattice_lengths_A": [4.129, 4.129, 5.929], "face": "(112)", "cells_in_the_ending": 1, "outer_planes_before_relaxing": "InGaAs₂, InGaAs₂ at 2.2 Å", "on_the_relaxed_bare_face": "each element's outermost atom lies at a depth of 0.0 Å for As, 0.7 Å for In and 0.8 Å for Ga", "hse06_gap_eV": 0.56, "r2scan_rvv10_gap_without_spin_orbit_coupling_eV": 0.33, "spin_orbit_coupling_included": true, "bare_ionisation_energy_eV": 5.05, "bare_electron_affinity_eV": 4.49}, "film": {"formula": "BaBr2", "space_group": "Pnma", "lattice_lengths_A": [8.241, 4.939, 9.924], "face": "(100)", "cells_in_the_ending": 1, "outer_planes_before_relaxing": "Br, Br at 1.0 Å, Ba₂ at 1.8 Å, Br at 2.7 Å", "on_the_relaxed_bare_face": "each element's outermost atom lies at a depth of 0.0 Å for Br and 1.6 Å for Ba", "note": "The lattice lengths are the unstrained crystal's, and the bare levels the strained film's.", "hse06_gap_eV": 5.19, "r2scan_rvv10_gap_without_spin_orbit_coupling_eV": 4.68, "spin_orbit_coupling_included": true, "bare_ionisation_energy_eV": 7.75, "bare_electron_affinity_eV": 2.56}, "fit": "3 cells of BaBr₂(100) on 3 of InGaAs₂(112), with [001] along [20-1], in 145.8 Å² and 222 atoms; the film is strained by +2.5% and −3.2% in the plane and +0.7% along its normal", "values": {"valence_offset_eV": -2.56, "conduction_offset_eV": 2.07, "work_of_separation_J_per_m2": 0.38, "shortest_distance_across_A": 2.54, "interface_dipole_eV": 0.14, "alignment": "straddling (type I), with the lower conduction edge in InGaAs₂ and the higher valence edge in InGaAs₂"}, "standard_errors": {}, "definitions": {"valence_offset_eV": "The film's valence edge less the substrate's.", "conduction_offset_eV": "The film's conduction edge less the substrate's.", "work_of_separation_J_per_m2": "The energy to part the interface into two relaxed slabs, with the film still strained.", "shortest_distance_across_A": "The shortest distance between an atom of the substrate and one of the film.", "interface_dipole_eV": "How far joining raises the film's levels against the substrate's, from where a common vacuum level puts them."}, "search": ["the learned potential PET-MAD, with D3's dispersion, relaxed 32 placings of 2 pairs of endings, and has a work of separation of 0.36 J/m² for this one", "InGaAs₂ ends, before relaxing and in one cell of its face, in InGaAs₂, InGaAs₂ at 2.2 Å", "BaBr₂ ends, before relaxing and in one cell of its face, in Br, Br at 1.0 Å, Ba₂ at 1.8 Å, Br at 2.7 Å", "InGaAs₂'s indices are on its ordered cell's axes, and its (112) is the (110) face of its parent zincblende"], "other_endings": ["in the same DFT with BaBr₂ ending in Br, Br at 1.4 Å, Ba₂ at 2.3 Å, which ranks 0.04 J/m² behind: valence offset −2.91 eV, conduction offset +1.72 eV, dipole +0.05 eV and work of separation 0.35 J/m², with a bare ionisation energy of 8.01 eV for BaBr₂ and Br–Ga nearest across (its joined cell's furthest atom, of Br, moved 4.38 Å; less sure, for a rearranged joined cell and a rearranged bare slab)"], "bonding": "shortest distance across 2.54 Å (Br–Ga, the film's atom first); contacts within 1.17 times their covalent radii and 0.7 Å of both atoms' shortest: Br–Ga 1.4 per nm² at 2.54–2.65 Å, Br–In 2.1 per nm² at 2.70–3.05 Å, Ba–As 4.1 per nm² at 3.38–3.72 Å, Ba–Ga 0.7 per nm² at 3.92 Å", "structure": {"cell_A": [[5.839, 8.321, 0.0], [-11.678, 8.321, 0.0], [0.0, 0.0, 56.0]], "symbols": "As In Ga As As In Ga As As In Ga As As In Ga As As In Ga As As In Ga As As In Ga As As In Ga As As In Ga As As In Ga As As In Ga As As In Ga As As In Ga As As In Ga As As In Ga As As In Ga As As In Ga As As In Ga As As In Ga As As In Ga As As In Ga As As In Ga As As In Ga As As In Ga As As In Ga As As In Ga As As In Ga As As In Ga As As In Ga As As In Ga As As In Ga As As In Ga As As In Ga As Br Br Ba Ba Br Br Br Br Ba Ba Br Br Br Br Ba Ba Br Br Br Br Ba Ba Br Br Br Br Ba Ba Br Br Br Br Ba Ba Br Br Br Br Ba Ba Br Br Br Br Ba Ba Br Br Br Br Ba Ba Br Br Br Br Ba Ba Br Br Br Br Ba Ba Br Br Br Br Ba Ba Br Br Br Br Ba Ba Br Br Br Br Ba Ba Br Br Br Br Ba Ba Br Br", "substrate_atoms": 132, "positions_from_the_learned_potential_A": [[-1.53, 10.0, 6.59], [-6.25, 12.24, 7.33], [-6.26, 8.0, 7.4], [-7.6, 6.08, 6.75], [-10.21, 7.96, 8.93], [-2.9, 10.12, 8.87], [-2.91, 14.29, 8.94], [-4.36, 12.29, 9.1], [-7.31, 5.92, 10.98], [-5.86, 16.42, 11.1], [-5.86, 12.22, 11.1], [-1.51, 10.24, 11.13], [-4.38, 12.17, 13.07], [-2.92, 14.34, 13.16], [-2.92, 10.18, 13.16], [-10.22, 8.18, 13.24], [-1.46, 10.13, 15.15], [-0.0, 12.29, 15.24], [-5.84, 16.45, 15.24], [-7.3, 6.13, 15.32], [-10.22, 8.08, 17.23], [-2.92, 10.24, 17.32], [-2.92, 14.4, 17.32], [-4.38, 12.41, 17.4], [-7.3, 6.03, 19.31], [-5.84, 16.52, 19.4], [-0.0, 12.35, 19.4], [-1.46, 10.36, 19.48], [-4.38, 12.3, 21.39], [-2.92, 14.47, 21.48], [-2.92, 10.31, 21.48], [-10.22, 8.31, 21.56], [-1.53, 10.28, 23.54], [-5.81, 12.38, 23.59], [-5.87, 16.55, 23.51], [-7.34, 6.24, 23.69], [-10.3, 8.14, 25.51], [-2.89, 10.35, 25.83], [-2.97, 14.52, 25.75], [-4.44, 12.49, 25.89], [-7.47, 6.06, 27.84], [-6.09, 8.27, 27.44], [-6.5, 12.44, 27.27], [-1.35, 10.54, 27.98], [-7.37, 10.0, 6.59], [-0.41, 3.92, 7.33], [5.42, 8.0, 7.4], [4.08, 6.08, 6.75], [1.47, 7.96, 8.93], [-8.74, 10.12, 8.87], [2.93, 5.97, 8.94], [1.48, 3.97, 9.1], [-7.31, 14.24, 10.98], [-0.02, 8.09, 11.1], [-0.02, 3.9, 11.1], [-7.34, 10.24, 11.13], [1.46, 3.85, 13.07], [2.92, 6.02, 13.16], [-8.76, 10.18, 13.16], [1.46, 8.18, 13.24], [-7.3, 10.13, 15.15], [-5.84, 12.29, 15.24], [-0.0, 8.13, 15.24], [-7.3, 14.46, 15.32], [1.46, 8.08, 17.23], [-8.76, 10.24, 17.32], [2.92, 6.08, 17.32], [1.46, 4.09, 17.4], [-7.3, 14.35, 19.31], [-0.0, 8.19, 19.4], [-5.84, 12.35, 19.4], [-7.3, 10.36, 19.48], [1.46, 3.98, 21.39], [2.92, 6.15, 21.48], [-8.76, 10.31, 21.48], [1.46, 8.31, 21.56], [-7.3, 10.22, 23.48], [-0.05, 4.08, 23.51], [-0.03, 8.29, 23.52], [-7.29, 14.54, 23.63], [1.5, 8.25, 25.43], [-8.8, 10.26, 25.63], [2.85, 6.2, 25.58], [1.5, 4.17, 25.59], [3.93, 6.11, 27.76], [5.5, 8.19, 27.43], [-0.13, 4.18, 27.38], [-7.56, 10.36, 27.94], [-1.53, 1.68, 6.59], [-0.41, 12.24, 7.33], [-0.42, 8.0, 7.4], [-1.76, 6.08, 6.75], [-4.37, 7.96, 8.93], [2.94, 10.12, 8.87], [-2.91, 5.97, 8.94], [-4.36, 3.97, 9.1], [-1.47, 5.92, 10.98], [-5.86, 8.09, 11.1], [-0.02, 12.22, 11.1], [-1.51, 1.92, 11.13], [-4.38, 3.85, 13.07], [-2.92, 6.02, 13.16], [2.92, 10.18, 13.16], [-4.38, 8.18, 13.24], [-1.46, 1.8, 15.15], [-0.0, 3.97, 15.24], [-5.84, 8.13, 15.24], [-1.46, 6.13, 15.32], [-4.38, 8.08, 17.23], [2.92, 10.24, 17.32], [-2.92, 6.08, 17.32], [-4.38, 4.09, 17.4], [-1.46, 6.03, 19.31], [-5.84, 8.19, 19.4], [-0.0, 4.03, 19.4], [-1.46, 2.04, 19.48], [-4.38, 3.98, 21.39], [-2.92, 6.15, 21.48], [2.92, 10.31, 21.48], [-4.38, 8.31, 21.56], [-1.48, 1.91, 23.48], [-0.02, 12.41, 23.51], [-5.84, 8.23, 23.56], [-1.46, 6.28, 23.66], [-4.34, 8.17, 25.56], [-2.84, 2.06, 25.73], [-2.82, 6.22, 25.75], [-4.27, 4.23, 25.56], [-1.55, 6.13, 27.89], [-0.13, 8.25, 27.41], [-0.12, 12.54, 27.27], [-1.45, 2.19, 27.94], [-6.43, 9.48, 49.41], [-2.9, 14.53, 49.1], [-4.56, 12.1, 47.7], [-9.44, 9.36, 48.07], [-7.61, 11.93, 46.93], [-5.35, 15.17, 46.13], [-7.28, 8.25, 45.56], [-4.89, 11.65, 44.53], [-3.13, 14.19, 43.69], [-7.99, 11.41, 43.7], [-9.77, 8.86, 42.81], [-6.29, 13.83, 41.86], [-6.31, 9.63, 41.38], [-8.66, 6.28, 40.43], [-4.6, 12.05, 39.54], [-9.47, 9.27, 39.55], [-7.69, 11.83, 38.66], [-5.34, 15.18, 37.7], [-7.26, 8.28, 37.23], [-4.91, 11.63, 36.28], [-3.13, 14.19, 35.38], [-7.99, 11.41, 35.4], [-9.78, 8.91, 34.42], [-6.22, 14.15, 33.83], [-6.37, 9.41, 33.14], [-8.56, 6.32, 32.08], [-3.62, 12.42, 30.0], [-9.19, 9.77, 31.27], [-6.61, 12.1, 30.75], [-4.65, 15.68, 29.48], [1.35, 3.93, 49.41], [4.89, 8.98, 49.1], [3.22, 6.55, 47.7], [-1.65, 3.81, 48.07], [0.17, 6.38, 46.93], [2.44, 9.62, 46.13], [0.5, 2.7, 45.56], [2.9, 6.11, 44.53], [4.66, 8.64, 43.69], [-0.21, 5.87, 43.7], [-1.99, 3.31, 42.81], [1.5, 8.28, 41.86], [1.48, 4.09, 41.38], [-0.88, 0.73, 40.43], [3.18, 6.5, 39.54], [-1.68, 3.73, 39.55], [0.1, 6.28, 38.66], [2.45, 9.63, 37.7], [0.53, 2.73, 37.23], [2.88, 6.09, 36.28], [4.66, 8.64, 35.38], [-0.21, 5.87, 35.4], [-2.01, 3.33, 34.35], [1.37, 8.12, 33.43], [1.64, 4.18, 33.12], [-0.82, 0.86, 31.91], [3.42, 6.39, 31.27], [-1.96, 3.63, 30.98], [1.11, 4.16, 29.71], [1.65, 8.52, 29.55], [-2.54, 6.7, 49.41], [0.99, 11.76, 49.1], [-0.67, 9.33, 47.7], [-5.54, 6.58, 48.07], [-3.72, 9.15, 46.93], [-1.46, 12.4, 46.13], [-3.39, 5.47, 45.56], [-1.0, 8.88, 44.53], [0.77, 11.41, 43.69], [-4.1, 8.64, 43.7], [-5.88, 6.08, 42.81], [-2.39, 11.05, 41.86], [-2.42, 6.86, 41.38], [-4.77, 3.51, 40.43], [-0.71, 9.27, 39.54], [-5.57, 6.5, 39.55], [-3.8, 9.06, 38.66], [-1.44, 12.41, 37.7], [-3.36, 5.51, 37.23], [-1.01, 8.86, 36.28], [0.77, 11.41, 35.38], [-4.1, 8.64, 35.4], [-5.83, 6.05, 34.61], [-2.76, 10.92, 33.14], [-2.42, 6.67, 32.76], [0.76, 11.67, 32.19], [-0.97, 9.1, 31.21], [-5.52, 6.63, 31.49], [-4.2, 8.93, 29.71], [-4.4, 4.74, 29.2]], "relaxed_positions_A": [[-1.53, 10.0, 6.59], [-6.25, 12.24, 7.33], [-6.26, 8.0, 7.4], [-7.6, 6.08, 6.75], [-10.21, 7.96, 8.93], [-2.9, 10.12, 8.87], [-2.91, 14.29, 8.94], [-4.36, 12.29, 9.1], [-7.31, 5.92, 10.98], [-5.86, 16.42, 11.1], [-5.86, 12.22, 11.1], [-1.51, 10.24, 11.13], [-4.38, 12.17, 13.07], [-2.92, 14.34, 13.16], [-2.92, 10.18, 13.16], [-10.22, 8.18, 13.24], [-1.46, 10.13, 15.15], [0.0, 12.29, 15.24], [-5.84, 16.45, 15.24], [-7.3, 6.13, 15.32], [-10.22, 8.08, 17.23], [-2.92, 10.24, 17.32], [-2.92, 14.4, 17.32], [-4.38, 12.41, 17.4], [-7.3, 6.03, 19.31], [-5.84, 16.52, 19.4], [0.0, 12.35, 19.4], [-1.46, 10.36, 19.48], [-4.38, 12.3, 21.39], [-2.92, 14.47, 21.48], [-2.92, 10.31, 21.48], [-10.22, 8.31, 21.56], [-1.53, 10.27, 23.54], [-5.83, 12.38, 23.58], [-5.87, 16.56, 23.5], [-7.34, 6.24, 23.69], [-10.3, 8.14, 25.5], [-2.89, 10.34, 25.83], [-2.96, 14.53, 25.74], [-4.43, 12.5, 25.87], [-7.48, 6.06, 27.84], [-6.1, 8.27, 27.44], [-6.48, 12.44, 27.26], [-1.35, 10.54, 27.98], [-7.37, 10.0, 6.59], [-0.41, 3.92, 7.33], [5.42, 8.0, 7.4], [4.08, 6.08, 6.75], [1.47, 7.96, 8.93], [-8.74, 10.12, 8.87], [2.93, 5.97, 8.94], [1.48, 3.97, 9.1], [-7.31, 14.24, 10.98], [-0.02, 8.09, 11.1], [-0.02, 3.9, 11.1], [-7.34, 10.24, 11.13], [1.46, 3.85, 13.07], [2.92, 6.02, 13.16], [-8.76, 10.18, 13.16], [1.46, 8.18, 13.24], [-7.3, 10.13, 15.15], [-5.84, 12.29, 15.24], [0.0, 8.13, 15.24], [-7.3, 14.46, 15.32], [1.46, 8.08, 17.23], [-8.76, 10.24, 17.32], [2.92, 6.08, 17.32], [1.46, 4.09, 17.4], [-7.3, 14.35, 19.31], [0.0, 8.19, 19.4], [-5.84, 12.35, 19.4], [-7.3, 10.36, 19.48], [1.46, 3.98, 21.39], [2.92, 6.15, 21.48], [-8.76, 10.31, 21.48], [1.46, 8.31, 21.56], [-7.31, 10.22, 23.49], [-0.05, 4.08, 23.5], [-0.04, 8.29, 23.51], [-7.29, 14.55, 23.63], [1.5, 8.25, 25.43], [-8.8, 10.27, 25.65], [2.86, 6.2, 25.58], [1.49, 4.17, 25.59], [3.93, 6.11, 27.77], [5.49, 8.19, 27.44], [-0.15, 4.19, 27.38], [-7.54, 10.37, 27.95], [-1.53, 1.68, 6.59], [-0.41, 12.24, 7.33], [-0.42, 8.0, 7.4], [-1.76, 6.08, 6.75], [-4.37, 7.96, 8.93], [2.94, 10.12, 8.87], [-2.91, 5.97, 8.94], [-4.36, 3.97, 9.1], [-1.47, 5.92, 10.98], [-5.86, 8.09, 11.1], [-0.02, 12.22, 11.1], [-1.51, 1.92, 11.13], [-4.38, 3.85, 13.07], [-2.92, 6.02, 13.16], [2.92, 10.18, 13.16], [-4.38, 8.18, 13.24], [-1.46, 1.8, 15.15], [0.0, 3.97, 15.24], [-5.84, 8.13, 15.24], [-1.46, 6.13, 15.32], [-4.38, 8.08, 17.23], [2.92, 10.24, 17.32], [-2.92, 6.08, 17.32], [-4.38, 4.09, 17.4], [-1.46, 6.03, 19.31], [-5.84, 8.19, 19.4], [0.0, 4.03, 19.4], [-1.46, 2.04, 19.48], [-4.38, 3.98, 21.39], [-2.92, 6.15, 21.48], [2.92, 10.31, 21.48], [-4.38, 8.31, 21.56], [-1.49, 1.91, 23.48], [-0.03, 12.41, 23.51], [-5.84, 8.23, 23.56], [-1.46, 6.28, 23.66], [-4.34, 8.17, 25.56], [-2.84, 2.06, 25.74], [-2.82, 6.22, 25.76], [-4.27, 4.23, 25.56], [-1.55, 6.14, 27.9], [-0.12, 8.25, 27.42], [-0.13, 12.54, 27.28], [-1.45, 2.19, 27.94], [-6.43, 9.47, 49.37], [-2.9, 14.52, 49.06], [-4.56, 12.09, 47.66], [-9.43, 9.34, 48.03], [-7.61, 11.92, 46.89], [-5.34, 15.16, 46.09], [-7.28, 8.24, 45.53], [-4.89, 11.64, 44.49], [-3.12, 14.17, 43.65], [-7.99, 11.4, 43.66], [-9.77, 8.85, 42.77], [-6.28, 13.82, 41.82], [-6.3, 9.62, 41.35], [-8.66, 6.27, 40.39], [-4.6, 12.04, 39.5], [-9.46, 9.26, 39.51], [-7.69, 11.82, 38.62], [-5.33, 15.17, 37.66], [-7.25, 8.27, 37.19], [-4.9, 11.62, 36.24], [-3.12, 14.17, 35.35], [-7.99, 11.4, 35.36], [-9.78, 8.89, 34.42], [-6.21, 14.14, 33.81], [-6.37, 9.39, 33.14], [-8.55, 6.29, 32.07], [-3.63, 12.4, 29.95], [-9.19, 9.78, 31.23], [-6.62, 12.07, 30.8], [-4.64, 15.67, 29.48], [1.36, 3.92, 49.37], [4.89, 8.97, 49.06], [3.23, 6.54, 47.66], [-1.65, 3.8, 48.03], [0.17, 6.37, 46.89], [2.44, 9.61, 46.09], [0.51, 2.69, 45.53], [2.9, 6.09, 44.49], [4.66, 8.63, 43.65], [-0.2, 5.85, 43.66], [-1.98, 3.3, 42.77], [1.5, 8.27, 41.82], [1.48, 4.07, 41.35], [-0.87, 0.72, 40.39], [3.19, 6.49, 39.5], [-1.68, 3.71, 39.51], [0.1, 6.27, 38.62], [2.45, 9.62, 37.66], [0.53, 2.72, 37.19], [2.88, 6.07, 36.24], [4.66, 8.63, 35.35], [-0.2, 5.85, 35.36], [-2.01, 3.32, 34.35], [1.39, 8.12, 33.43], [1.62, 4.17, 33.13], [-0.81, 0.85, 31.9], [3.43, 6.39, 31.25], [-1.96, 3.62, 30.96], [1.12, 4.19, 29.7], [1.68, 8.54, 29.56], [-2.54, 6.69, 49.37], [1.0, 11.75, 49.06], [-0.67, 9.31, 47.66], [-5.54, 6.57, 48.03], [-3.72, 9.14, 46.89], [-1.45, 12.38, 46.09], [-3.39, 5.46, 45.53], [-0.99, 8.87, 44.49], [0.77, 11.4, 43.65], [-4.1, 8.63, 43.66], [-5.88, 6.07, 42.77], [-2.39, 11.04, 41.82], [-2.41, 6.85, 41.35], [-4.77, 3.5, 40.39], [-0.71, 9.26, 39.5], [-5.57, 6.49, 39.51], [-3.79, 9.04, 38.62], [-1.44, 12.4, 37.66], [-3.36, 5.49, 37.19], [-1.01, 8.85, 36.24], [0.77, 11.4, 35.35], [-4.1, 8.63, 35.36], [-5.83, 6.03, 34.6], [-2.73, 10.9, 33.15], [-2.44, 6.68, 32.8], [0.75, 11.65, 32.16], [-0.98, 9.07, 31.18], [-5.52, 6.61, 31.48], [-4.19, 8.93, 29.72], [-4.37, 4.76, 29.18]], "largest_force_eV_per_A": 0.052}, "notes_on_the_results": {"warnings": ["The joined cell has rearranged, moving an atom of Br in BaBr₂ by 3.0 Å, and another search could end elsewhere.", "Alone, the slab of BaBr₂ has rearranged, moving an atom of Br by 3.7 Å. Its bare levels are that slab's, and the work is measured against it."]}, "run_times": ["structure search with the learned potential PET-MAD and D3 (222 atoms): 524 s on 16 vCPUs (AMD EPYC).", "r²SCAN+rVV10 potentials and edges of a bulk crystal in our DFT code, 2 runs (4 to 12 atoms): 6 s each on 16 vCPUs (AMD EPYC).", "HSE06 band edges of a bulk crystal in our DFT code, 2 runs (4 to 12 atoms): 7 to 11 s each on 16 vCPUs (AMD EPYC, Intel Xeon).", "r²SCAN+rVV10 relaxation of a slab in our DFT code, 5 runs (90 to 222 atoms): 104 to 1,264 s each on 16 vCPUs (Intel Xeon).", "r²SCAN+rVV10 single point of a slab in our DFT code, 5 runs (90 to 222 atoms): 52 to 517 s each on 16 vCPUs (Intel Xeon)."]}